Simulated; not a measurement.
{"subject": "The ideal tensile strength of the Σ5 (310)[001] symmetric tilt boundary of Mo (bcc), with Re in place of Mo", "series": ["Tensile strength of the Σ5 (310)[001] symmetric tilt boundary of Mo (bcc) with guests, at 3.2 atoms per nm²", "Tensile strength of grain boundaries of Mo (bcc) with Re"], "method": "Plane-wave PAW DFT in VASP 6.6.1 (our patched build, which its runs name), at 0 K, without vibrations or spin–orbit coupling. A periodic bicrystal is stretched along its boundaries' normal, with its width held at the bulk's and no shear strain, and its atoms are relaxed at each step. The strength is the highest normal stress on that path. r²SCAN, PBEsol and RPBE each have a path of their own, on their own lattice and with their own random shaking. The cell is too small for a crack or a dislocation to start locally, so this is an ideal strength, far above a real one. The cell has 52 sites, is 5.2 Å across at its narrowest, and has two equivalent boundaries about 13 Å apart. Their starting form was proposed by a search on potentials, relaxed by DFT in our DFT code, and scaled to VASP's lattice. Strains count from that clean cell's height. Each boundary has one Re atom for every 0.31 nm², started at the site that was lowest for it in a wider cell, though another may be lower at this coverage. Whether so much would gather there isn't tested. A large guest's path starts compressed, and that of a small one on a site may start stretched. The clean boundary is pulled in the same cell, which may be wider than its smallest repeat, and so weaker. The steps are of 3% strain, until the stress has fallen by a fifth, or for three steps after its highest. A bicrystal goes on past such a fall while it has slid more than it has opened, and for up to six steps after its highest while its stress is rising again. Two more, of 1.5% and 0.75%, then start from the highest point so far, and from any earlier peak that it fell a fifth from. In a bicrystal they also start wherever a steep rise broke off, if it could have passed the highest stress by a tenth within them. Each step's start is shaken by 0.02 Å, and relaxed without symmetry, by an optimiser of ours, to 0.008 eV/Å, or until its stress is 30% under the highest. So a stress that is marked as not fully relaxed shows only where we stopped, and might have fallen to nothing. No test for saddles follows, and the highest point usually lies slightly past an instability. The datasets are Mo_sv and Re, the cutoff is 450 eV, and the Gaussian smearing is 0.15 eV. The bicrystal's mesh is 5×6×1. Stresses are corrected for the basis's own (Pulay) stress, which was found from the bulk's energies, and is +0.2 GPa in r²SCAN. The k-points that are listed for the lattice's runs are counted before the crystal's symmetry reduced them. The paths have no spin. r²SCAN's highest point is also solved from a start with parallel moments on its transition metals, though a rough first run in PBEsol can remove weak ones.", "known_errors": "In our tests, other shaking and a finer k-mesh changed 15 strengths of six boundaries by a median 2%, but one by over 10% (Cu with Bi), and moved Cu's stresses before the peak by up to 9% of its strength, and Al's by about 5%. Merely rerunning an Ir boundary that rearranges changed its strength by up to 12%. Doubling the cell's narrow side lowered the strength of Mo's Σ5 (310) by 11%, and made the Σ3 (111) of Mo and W give way sooner too, but didn't change that of NiAl's Σ5 (310). A second code, our DFT code, with the unstretched cell's height and shear relaxed, gave seven r²SCAN strengths from 5% lower to 0.5% higher. ", "lab_check": "This sort passed its lab check, of the sign of a guest's effect in metals, but with no margin. By the median of two or three boundaries, r²SCAN had the right sign for 36 of 37 pairs of guest and metal that mechanical tests find embrittled, and for 4 of 6 that they find strengthened. Three of those six changes are within 2% of zero, and it wrongly has Th weaken Ir by about 30%. Two more pairs had too few values. Most of the measurements are loose, and the strengths' sizes are unchecked.", "doubts": ["Some of these results are doubtful; see the notes after them."], "the_clean_boundary": {"strain_percent_and_stress_GPa": {"r²SCAN": [[0.0, -0.1], [3.0, 11.1], [6.0, 20.1], [9.0, 26.9], [10.5, 29.7], [11.25, 30.9], [12.0, 17.0, "not fully relaxed"]], "PBEsol": [[0.0, -0.3], [3.0, 11.1], [6.0, 20.3], [9.0, 27.3], [10.5, 30.1], [11.25, 31.3], [12.0, 16.4, "not fully relaxed"]], "RPBE": [[0.0, -0.6], [3.0, 9.7], [6.0, 17.8], [9.0, 24.0], [10.5, 26.5], [11.25, 18.4, "not fully relaxed"], [12.0, 16.3, "not fully relaxed"]]}, "strength_GPa": {"r²SCAN": 30.9, "PBEsol": 31.3, "RPBE": 26.5}, "r²SCAN_at_the_highest_stress": {"mean_sideways_stress_GPa": 16.6, "shear_stress_on_the_plane_GPa": 0.0}, "r²SCAN_structures": {"most_stretched_bond": {"atoms": "Mo–Mo", "length_A": {"at_0_percent": 2.53, "at_the_highest_stress": 2.85}, "its_nearer_atom_from_a_boundary_A": 1.2}, "roomiest_hole": {"at_0_percent": {"radius_to_the_nearest_nucleus_A": 2.2, "that_atom's_first_distance_from_a_boundary_A": 1}, "at_the_highest_stress": {"radius_to_the_nearest_nucleus_A": 2.2, "that_atom's_first_distance_from_a_boundary_A": 1}, "at_12_percent_not_fully_relaxed": {"radius_to_the_nearest_nucleus_A": 2.9, "that_atom's_first_distance_from_a_boundary_A": 1}}, "largest_sideways_slip_between_neighbours_A": {"at_the_highest_stress": 0.1, "at_12_percent_not_fully_relaxed": 0.8}}}, "the_boundary_with_Re": {"strain_percent_and_stress_GPa": {"r²SCAN": [[0.0, 0.3], [3.0, 11.8], [6.0, 20.9], [9.0, 27.7], [10.5, 27.8], [11.25, 26.9], [12.0, 27.0], [15.0, 19.2, "not fully relaxed"], [18.0, 16.5, "not fully relaxed"]], "PBEsol": [[0.0, -0.1], [3.0, 11.7], [6.0, 21.0], [9.0, 27.9], [10.5, 29.8], [11.25, 29.1], [12.0, 29.2], [13.5, 29.4], [14.25, 18.6, "not fully relaxed"], [15.0, 20.3, "not fully relaxed"]], "RPBE": [[0.0, -0.2], [3.0, 10.3], [6.0, 18.6], [9.0, 24.4], [10.5, 24.4], [11.25, 24.3], [12.0, 24.4], [12.75, 24.5], [13.5, 17.0, "not fully relaxed"], [15.0, 16.0, "not fully relaxed"], [18.0, 16.1, "not fully relaxed"]]}, "last_stress_before_it_first_gave_way_GPa": {"RPBE": 24.4}, "strength_GPa": {"r²SCAN": 27.8, "PBEsol": 29.8, "RPBE": 24.5}, "r²SCAN_at_the_highest_stress": {"mean_sideways_stress_GPa": 15.5, "shear_stress_on_the_plane_GPa": 0.0}, "r²SCAN_structures": {"most_stretched_bond": {"atoms": "Mo–Mo", "length_A": {"at_0_percent": 2.65, "at_the_highest_stress": 3.37}, "its_nearer_atom_from_a_boundary_A": 0.0}, "roomiest_hole": {"at_0_percent": {"radius_to_the_nearest_nucleus_A": 2.2, "that_atom's_first_distance_from_a_boundary_A": 2}, "at_the_highest_stress": {"radius_to_the_nearest_nucleus_A": 2.4, "that_atom's_first_distance_from_a_boundary_A": 1}, "at_18_percent_not_fully_relaxed": {"radius_to_the_nearest_nucleus_A": 3.3, "that_atom's_first_distance_from_a_boundary_A": 0}}, "largest_sideways_slip_between_neighbours_A": {"at_the_highest_stress": 0.4, "at_18_percent_not_fully_relaxed": 2.4}}}, "result": {"strength_GPa": {"r²SCAN": 27.8, "PBEsol": 29.8, "RPBE": 24.5}, "change_from_the_clean_boundary_percent": {"r²SCAN": -10.2, "PBEsol": -4.9, "RPBE": -7.2}, "agreement": "The methods span 18% of the highest strength. In r²SCAN it's weaker than the clean boundary. In PBEsol and RPBE it's within 10% of the clean boundary, which is too close to tell. In RPBE a boundary rearranged before its highest stress, so that comparison is less sure."}, "structure": {"about": "The bicrystal at its highest stress, relaxed in r²SCAN, in Cartesian Å. Its boundaries began near 0.5 and 0.0 of its height.", "cell": [[6.31, 0.0, 0.0], [-1.578, 4.989, 0.0], [0.0, 0.0, 29.203]], "atoms": ["Mo 1.55 4.66 0.32", "Mo 1.41 1.55 1.54", "Mo 2.98 3.65 2.42", "Mo 2.99 0.60 3.52", "Mo 1.42 2.58 4.65", "Mo 3.00 4.55 5.68", "Mo 2.99 1.52 6.75", "Mo 1.42 3.51 7.86", "Mo 1.42 0.49 8.91", "Mo 3.00 2.46 9.98", "Mo 4.56 4.47 11.06", "Mo 1.42 1.42 12.15", "Mo 2.97 3.45 13.15", "Mo 3.19 0.35 14.92", "Mo 3.33 3.46 16.14", "Mo 1.75 1.36 17.02", "Mo 1.75 4.41 18.12", "Mo 3.32 2.43 19.25", "Mo 1.74 0.46 20.28", "Mo 1.74 3.49 21.35", "Mo 3.32 1.50 22.46", "Mo 3.32 4.52 23.51", "Mo 1.74 2.55 24.58", "Mo 0.18 0.54 25.66", "Mo 3.32 3.59 26.75", "Mo 1.76 1.56 27.75", "Mo 4.74 4.63 28.84", "Mo 4.52 1.62 1.22", "Mo -0.17 3.57 2.52", "Mo 6.15 0.58 3.55", "Mo 4.58 2.57 4.61", "Mo -0.16 4.55 5.70", "Mo -0.16 1.54 6.77", "Mo 4.57 3.52 7.84", "Mo 4.57 0.51 8.92", "Mo -0.16 2.48 9.98", "Mo 1.41 4.44 11.11", "Mo 4.56 1.49 12.13", "Mo 0.00 0.38 14.24", "Mo 0.22 3.39 15.82", "Mo 4.91 1.44 17.12", "Mo -1.41 4.43 18.15", "Mo 0.16 2.44 19.21", "Mo 4.89 0.46 20.30", "Mo 4.90 3.47 21.37", "Mo 0.17 1.49 22.44", "Mo 0.17 4.50 23.52", "Mo 4.90 2.53 24.58", "Mo 3.33 0.57 25.71", "Mo 0.18 3.52 26.73", "Re -0.21 3.49 13.15", "Re 4.95 1.52 27.75"]}, "notes_on_the_results": {"doubts": ["In RPBE, the boundary with Re gave way in part before its highest stress, so that is a rearranged structure's, and may depend much on the steps and the shaking."]}, "run_times": ["r²SCAN stresses of the perfect crystal, for its lattice, in VASP (1 atoms): 109 s on 16 vCPUs (AMD EPYC).", "PBEsol stresses of the perfect crystal, for its lattice, in VASP (1 atoms): 48 s on 16 vCPUs (AMD EPYC).", "RPBE stresses of the perfect crystal, for its lattice, in VASP (1 atoms): 51 s on 16 vCPUs (AMD EPYC).", "r²SCAN relaxation in VASP, 16 runs (52 atoms): 1,549 to 11,452 s each on 32 vCPUs (AMD EPYC, Intel Xeon).", "r²SCAN single point from other starting moments in VASP, 2 runs (52 atoms): 2,102 to 2,316 s each on 32 vCPUs (AMD EPYC).", "PBEsol relaxation in VASP, 17 runs (52 atoms): 791 to 9,111 s each on 32 vCPUs (AMD EPYC, Intel Xeon).", "RPBE relaxation in VASP, 18 runs (52 atoms): 972 to 5,220 s each on 32 vCPUs (AMD EPYC, Intel Xeon)."]}